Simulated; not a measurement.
{"property": "segregation of a dopant, solute or vacancy to a planar fault", "host": "InP", "host_structure": "zinc-blende", "fault": "coherent twin boundary on (1 1 1)", "guest": "Si on a site of P, at a charge of −1", "series": ["Guests on sites of P at the coherent twin boundary on (1 1 1) in zinc-blende InP"], "definition": "A segregation energy is that of the cell with the guest at a site, less that with it at the reference, 8.2 Å from the fault's middle. A negative one means that the fault binds the guest. The twin is a rotated one, which keeps the crystal's polarity. The cell has a uniform background of opposite charge, and no free carriers. The record is for this charge alone, which needn't be the stable one. The fault is polar: in r²SCAN an electron's potential energy steps by +0.015 eV across it, as the height rises towards the cation face. So a negative guest lies 0.015 eV higher anywhere above the fault, until free carriers screen the step. Its energies are shifted to count from the crystal on the other side, with the repeated cell's own field taken out. Every method takes r²SCAN's step, so they agree more than they otherwise would. ", "method": "r²SCAN in VASP 6.6.1, with plane waves and PAW, in a fixed periodic cell of 240 sites, in which the faults lie 17 Å apart and the guest 14.6 Å from its images. The learned potential PET-MAD, which knows no charge, relaxed 20 starts, with the guest or its neighbours pushed off each site. r²SCAN relaxed every atom, from each ideal site, shaken and without symmetry. It took the PAW files P, In and Si, and our own optimiser moved the atoms. Any Bader charges are critic2's, on VASP's grid, and any moments are within the PAW spheres. The plane waves had a cutoff of 350 eV, with Gaussian smearing of 0.01 eV, and energies are taken to zero width. The k-mesh was 2×2×1, shifted off Γ. Each final structure was run with and without spin, unless it had closed shells and a gap of over 0.4 eV, and the lower state kept. HSE06 and PBEsol repeated the main sites as single points on r²SCAN's structures, at 350 and 350 eV. The structures were scaled by 0.998 for PBEsol, which brings the pure host to that functional's own volume. HSE06 began from r²SCAN's spin, at the one k-point (¼, ¼, ¼) and with a coarser grid for the orbitals, and its energies add r²SCAN's change from those to its own mesh and grid. There is no spin–orbit coupling, and no vibration or temperature. Neighbours are listed out to 3.14 Å, or to 1.22 times the nearest one's distance if that is more. The clean fault's and the perfect crystal's values are from smaller cells, with their own meshes and cutoffs. VASP's warning BRMIX is harmless where it comes from starting a charged cell with neutral atoms' densities.", "known_errors": "No segregation energy has been checked against a measurement. Wider or longer cells moved ten guests' energies by 0.003 eV (3%) on average, and at most by 0.019. A search with about three times the starts, and harder shakes, changed one of 32 cases drawn at random by over 0.01 eV: an interstitial H, by 0.08. None of those guests had a lone pair. Any checks and tests that are quoted were made in another program, our DFT code, on like cells. On 33 cases in semiconductors, the two programs' segregation energies differed on average by 0.005 eV (2%) in r²SCAN and 0.004 (2%) in HSE06, and at most by 0.04 of 1.5 eV.", "segregation_energy_on_the_site_nearest_the_fault's_middle_eV": {"r2SCAN": 0.022, "HSE06": 0.022, "PBEsol": 0.023}, "agreement": "The methods agree on the sign. They span 0.001, or 4% of their mean size.", "lowest_site_near_the_fault": {"height_ang": -2.15, "segregation_energy_eV": {"r2SCAN": 0.007, "HSE06": 0.005, "PBEsol": 0.006}}, "sites": [{"height_ang": 1.29, "segregation_energy_eV": {"r2SCAN": 0.022, "HSE06": 0.022, "PBEsol": 0.023}, "r2SCAN": {"without_the_guest": {"stacking": "hexagonal", "neighbours_ang": "3 In at 2.574, 1 In at 2.582"}, "neighbours_ang": "3 In at 2.547, 1 In at 2.558", "move_off_the_site_ang": 0.0, "bader_charge_e": -0.4, "gap_on_a_mesh_that_misses_the_band_edges_eV": 1.46}}, {"height_ang": -2.15, "segregation_energy_eV": {"r2SCAN": 0.007, "HSE06": 0.005, "PBEsol": 0.006}, "r2SCAN": {"without_the_guest": {"stacking": "cubic", "neighbours_ang": "4 In at 2.576"}, "neighbours_ang": "4 In at 2.549", "move_off_the_site_ang": 0.0, "bader_charge_e": -0.4, "gap_on_a_mesh_that_misses_the_band_edges_eV": 1.46}}, {"height_ang": 4.72, "segregation_energy_eV": {"r2SCAN": 0.015}, "r2SCAN": {"without_the_guest": {"stacking": "cubic", "neighbours_ang": "4 In at 2.575"}, "neighbours_ang": "4 In at 2.547", "move_off_the_site_ang": 0.0, "bader_charge_e": -0.4, "gap_on_a_mesh_that_misses_the_band_edges_eV": 1.47}}, {"height_ang": -5.59, "segregation_energy_eV": {"r2SCAN": 0.0}, "r2SCAN": {"without_the_guest": {"stacking": "cubic", "neighbours_ang": "4 In at 2.575"}, "neighbours_ang": "4 In at 2.547", "move_off_the_site_ang": 0.0, "bader_charge_e": -0.4, "gap_on_a_mesh_that_misses_the_band_edges_eV": 1.47}}, {"height_ang": 8.15, "role": "the reference", "stands_at_eV": 0.015, "r2SCAN": {"without_the_guest": {"stacking": "cubic", "neighbours_ang": "4 In at 2.575"}, "neighbours_ang": "4 In at 2.547", "move_off_the_site_ang": 0.0, "bader_charge_e": -0.4, "gap_on_a_mesh_that_misses_the_band_edges_eV": 1.48}}], "clean_fault_r2SCAN": {"energy_mJ_per_m2": 8.3, "expansion_along_the_normal_ang": 0.007, "volume_for_each_site_ang3": 26.29}, "perfect_crystal_r2SCAN": {"space_group": "F-43m (216)", "unstrained_cell_to_which_the_indices_refer": {"a_ang": 5.946, "b_ang": 5.946, "c_ang": 5.946, "alpha": 90.0, "beta": 90.0, "gamma": 90.0}, "bulk_modulus_at_fixed_shape_and_sites_GPa": 70, "unstrained_gap_on_its_own_denser_mesh_eV": 0.94}, "structures_r2SCAN": {"about": "The atoms are those nearest the guest, in Å from it, with z along the fault's normal.", "cell_ang": [[12.614, -7.283, 0.0], [0.0, 14.566, 0.0], [0.0, 0.0, 34.347]], "at_a_height_of_1.29_ang": ["Si 0.000 0.000 0.000", "In 2.080 1.201 0.847", "In -2.081 1.200 0.848", "In -0.001 -2.403 0.847", "In -0.001 0.000 -2.558", "P 2.098 -3.665 0.005", "P -2.126 3.649 0.005", "P 2.125 3.651 0.005", "P 4.224 0.016 0.005", "P -4.224 0.015 0.004", "P 2.122 1.226 3.442", "P -2.099 -3.666 0.004", "P -0.002 -2.451 3.442", "P -2.124 1.227 3.442", "P 2.102 1.214 -3.475", "P 0.000 -2.427 -3.475", "P -2.103 1.214 -3.475"], "at_the_reference": ["Si 0.000 0.000 0.000", "In 2.081 1.201 0.844", "In -0.001 -2.403 0.844", "In -2.082 1.201 0.844", "In 0.000 0.000 -2.549", "P 2.123 3.652 0.006", "P 4.224 0.012 0.006", "P 2.101 -3.665 0.006", "P -2.123 3.651 0.006", "P 2.123 1.226 3.441", "P -2.102 -3.665 0.006", "P 0.000 -2.452 3.441", "P -4.225 0.012 0.006", "P -2.124 1.226 3.441", "P -2.103 -1.214 -3.460", "P 2.103 -1.215 -3.461", "P 0.000 2.429 -3.460"]}, "run_times": ["r²SCAN relaxation of the perfect crystal, in VASP (2 atoms): 128 s on 16 vCPUs (AMD EPYC).", "r²SCAN relaxation of a fault, with single points of it and of the perfect crystal, in VASP, 2 runs (20 to 40 atoms): 197 to 671 s each on 32 vCPUs (AMD EPYC).", "a search of a guest's sites and forms on the learned potential PET-MAD (240 atoms): 126 s on 16 vCPUs (AMD EPYC).", "r²SCAN runs of the wide cell without a guest, in VASP, 2 runs (240 atoms): 912 to 3,933 s each on 32 vCPUs (AMD EPYC).", "r²SCAN relaxation and single point of a guest at one site, in VASP, 5 runs (240 atoms): 2,170 to 3,227 s each on 32 vCPUs (AMD EPYC).", "HSE06 single points on r²SCAN's structures, in VASP, 3 runs (240 atoms): 4,425 to 6,736 s each on 32 vCPUs (AMD EPYC, Intel Xeon).", "PBEsol search for the perfect crystal's volume, in VASP (2 atoms): 20 s on 16 vCPUs (AMD EPYC).", "PBEsol single points on r²SCAN's structures, in VASP, 3 runs (240 atoms): 328 to 615 s each on 32 vCPUs (AMD EPYC, Intel Xeon)."]}